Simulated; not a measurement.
{"formula": "FrBi(SeO4)2", "space_group": "R-3", "property": "effective masses", "method": {"name": "r²SCAN without spin–orbit coupling or phonons, as the bare bands' conductivity masses, averaged over each edge's carriers at 300 K", "program": "The DFT code and BoltzTraP2 26.3.1"}, "notes": ["A carrier's mass is the harmonic mean over directions.", "The distance to the next band is the least at one k-point, among the states within 0.1 eV of the edge.", "Spin–orbit coupling on its heavy atoms can change the masses markedly.", "Coordinates of k are in the reciprocal axes of the conventional cell.", "The remaining notes are on the crystal's structure and ground state.", "Nearly all the compounds of Fr from which the hull is built are copies of like elements' compounds, so a missing competing phase is likelier than usual.", "With spin–orbit coupling a gap in r²SCAN is usually too narrow, so it needn't be nearer the real one than the gap without."], "caution": "Some of these results are doubtful; see the notes after them.", "structure": {"cell": {"a": 5.366, "c": 27.639}, "sites": [["Fr", "3a", 0, 0, 0], ["Bi", "3b", 0, 0, 0.5], ["Se", "6c", 0, 0, 0.2379], ["O", "6c", 0, 0, 0.2965], ["O", "18f", 0.0058, 0.2934, 0.2173]], "relaxed_in": "r²SCAN", "starting_structure": "a guess, made by putting other elements into another crystal's structure, with its cell estimated from like compounds, by learned potentials and a fit to DFT's volumes"}, "values": {"electron_mass_mₑ": 0.68, "electron_masses_by_direction_mₑ": {"in the ab plane": 0.57, "along c": 1.1}, "electron_density_of_states_mass_mₑ": 0.68, "effective_density_of_conduction_states_at_300_K_per_cm3": 1.4e+19, "conduction_bottom_at": "zone-boundary point k = (0, 0, 1.5)", "distance_to_the_next_conduction_band_eV": 1.26, "hole_mass_mₑ": 8.3, "hole_masses_by_direction_mₑ": {"in the ab plane": 7.0, "along c": 13}, "hole_density_of_states_mass_mₑ": 14, "effective_density_of_valence_states_at_300_K_per_cm3": 1.3e+21, "valence_top_at": "near k = (0.03, 0.25, 0.33)", "distance_to_the_next_valence_band_eV": 0.49}, "ground_state": {"method": "r²SCAN", "program": "dft", "energy_above_hull_meV_per_atom": 0, "magnetic_order": "none"}, "notes_on_the_results": {"notes": ["The remaining notes are on the crystal's structure and ground state.", "Without spin–orbit coupling, a wide gap in r²SCAN of an oxide of Bi is typically within about 10% of the measured edge of absorption."], "on_the_method": {"known_error": "We have no test on bands as narrow as its holes', whose masses depend strongly on the functional, and whose real carriers often hop as small polarons."}}, "run_times": {"this_property": ["r²SCAN single point with band energies, 2 runs (12 atoms, 49 k-points): 8 s (bands at 1 k-point) and 19 s (bands at 46 k-points) on 4 vCPUs.", "r²SCAN single point with band energies, 4 runs (12 atoms, 49 k-points): from 8 s (bands at 89 k-points) to 18 s (bands at 320 k-points) on 16 vCPUs, summing to 53 s.", "BoltzTraP2, band interpolation and Boltzmann transport (12 atoms, 2 bands, 357 irreducible k-points): 4 s on 4 vCPUs (AMD EPYC).", "Together these used 16 vCPU-minutes."]}}